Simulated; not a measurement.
{"series": "Local modes of Al_Ge–F_i in germanium, by charge", "what_changes": "the charge", "about": "These values are gathered from the members' own records, and the series may have further members that aren't given here. A pair of members is compared in the methods that have both. The methods disagree on it if two put it in opposite orders, each by more than any stated margin, and it's otherwise too close to tell if one is within that margin. Signs are counted likewise. A percentage is null where the mean size is within the margin. Agreement between methods doesn't show that they're right.", "quantities": [{"quantity": "the harmonic wavenumber of the highest local vibrational mode of the defect's light atoms and their neighbours, in cm⁻¹", "methods_and_checks": ["Plane-wave PAW DFT in VASP, by finite displacements, in cells of 64 to 224 sites. Each method relaxes the defect itself, on one fixed lattice. A mode counts as local only outside the host's phonon bands, so a defect with none may still vibrate faster than one whose mode lies in a gap between them. Another method's value is for the mode that is highest in r²SCAN, though it may not be that method's own highest. It's r²SCAN's value times their ratio, which may be from a smaller cell or fewer k-points. A small v is a vacancy. For modes of heavier atoms, r²SCAN passed a check against 45 measured lines in semiconductors, with none in an oxide. It found no mode for one. Its harmonic values of the rest were 2.0% off on average and 9% at worst, and its changes between defects in one host were 8% off, with the right sign in 269 of the 270 that were over 3%. HSE06 was about 2% off, and PBEsol and RPBE 3 to 4% too low."], "members": [{"member": "-2", "note": "In r²SCAN it lies 74% above the host's phonon bands. The light atom with the largest share is F (56%), which is nearest to Al at 1.80 Å and Ge at 2.59 Å.", "r²SCAN": 515.0, "HSE06": 500.0, "PBEsol": 488.0, "RPBE": 483.0}, {"member": "0", "note": "In r²SCAN it lies 117% above the host's phonon bands. The light atom with the largest share is F (73%), which is nearest to Al at 1.75 Å and Ge at 1.91 Å.", "r²SCAN": 643.0, "HSE06": 634.0, "PBEsol": 594.0, "RPBE": 589.0}], "agreement": {"margin": 10.0, "all methods": {"on_each_member's_sign": {"agree": 2, "disagree": 0}, "on_each_pair's_order": {"agree": 1, "disagree": 0}}, "HSE06 against r²SCAN": {"on_each_member's_sign": {"agree": 2, "disagree": 0}, "on_each_pair's_order": {"agree": 1, "disagree": 0}, "mean_difference": -12.0, "mean_absolute_difference_as_percent_of_the_mean_size": 2.1, "mean_absolute_difference_in_changes_between_members_as_percent_of_their_mean_size": 4.7}, "PBEsol against r²SCAN": {"on_each_member's_sign": {"agree": 2, "disagree": 0}, "on_each_pair's_order": {"agree": 1, "disagree": 0}, "mean_difference": -38.0, "mean_absolute_difference_as_percent_of_the_mean_size": 6.6, "mean_absolute_difference_in_changes_between_members_as_percent_of_their_mean_size": 17.2}, "RPBE against r²SCAN": {"on_each_member's_sign": {"agree": 2, "disagree": 0}, "on_each_pair's_order": {"agree": 1, "disagree": 0}, "mean_difference": -43.0, "mean_absolute_difference_as_percent_of_the_mean_size": 7.4, "mean_absolute_difference_in_changes_between_members_as_percent_of_their_mean_size": 17.2}}}]}